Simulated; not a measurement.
{"material": "F-43m ZnTe(111)B on R-3m Bi₂GeTe₄(0001)", "family": "junctions of semiconductors and insulators", "design": {"substrate": "Bi2GeTe4", "film": "ZnTe", "fit": 1}, "method": "One abrupt interface between two stoichiometric slabs in vacuum, at 0 K, with the film strained to the substrate. Indices are on the axes of each space group's standard setting. Each crystal was relaxed beforehand in r²SCAN+rVV10 in VASP. The learned potential PET-MAD ranked its faces and endings, and with D3 chose the arrangement, and but for magnetic metals and some other magnets set the film's thinning and inner displacements and each slab's far face, which DFT holds as they are. r²SCAN+rVV10 in our DFT code (PAW, 480 eV, dipole correction) relaxed up to 6 Å on each side of the interface, and the same atoms of each slab alone, for up to three pairs of endings. The values are those of the pair with the highest work of separation less the cost of its two cuts, which is the potential's less what the bare slabs gain in DFT. Band edges are those of the unstrained bulk crystals in HSE06, plus any spin–orbit shift, lined up by the atoms' potentials in each slab's middle, and followed to the interface along any field there. The spin–orbit shifts of Bi₂GeTe₄ are HSE06's own, on that build. They're how far the whole zone's edges move, against the mean potential, when the coupling is turned on. The spin–orbit shifts of ZnTe are from r²SCAN in VASP.", "check_against_measurements": {"summary": "The valence offsets were compared with published measurements on 103 pairs, whatever face was measured, and the conduction offsets on 40, many of them derived from measured gaps. They were 0.91 and 0.93 eV off (root mean square). Half of the valence offsets were within 0.38 eV, but 19 missed by over 1 eV, and the worst by 3.9 eV. Sorted afterwards, those with a face that is said to be made neutral by a partly filled plane, or with a warning of a field, did no better than predicting no change, and those with a gap of over 6 eV were about 1.2 eV off. The work and the dipole are unchecked. About a fifth of the library was added after this comparison: most of its magnets, ordered alloys and semimetals, every crystal of over 24 atoms, and those with Pr, Nd or a noble gas.", "properties": {"valence offset": {"bar": "missed, with a mean error in a change of 0.92 eV, against a bar of 0.35 and 1.76 for predicting no change", "least_change_taken_as_resolved": "0.95 eV"}, "conduction offset": {"bar": "missed, with a mean error in a change of 0.70 eV, against a bar of 0.35 and 1.42 for predicting no change", "least_change_taken_as_resolved": "0.95 eV"}}}, "known_limit": "Our DFT code often warns that a k-mesh, which is shifted off Γ, lacks the crystal's symmetry. For 107 bulk crystals with that warning, the HSE06 gaps were within 0.1 eV of VASP's. Its effect on the slabs is untested.", "warnings": ["Nothing tests how far the two crystals would react in time, or whether this interface could be grown. Other faces, endings or oxygen contents can give very different values."], "caution": "Some of these results are doubtful; see the notes after them.", "substrate": {"formula": "Bi2GeTe4", "space_group": "R-3m", "lattice_lengths_A": [4.333, 4.333, 42.277], "face": "(0001)", "cells_in_the_ending": 1, "outer_planes_before_relaxing": "Te, Bi at 1.7 Å", "on_the_relaxed_bare_face": "each element's outermost atom lies at a depth of 0.0 Å for Te, 1.7 Å for Bi and 5.5 Å for Ge", "hse06_gap_eV": 0.11, "r2scan_rvv10_gap_without_spin_orbit_coupling_eV": 0.88, "spin_orbit_coupling_included": true, "bare_ionisation_energy_eV": 5.15, "bare_electron_affinity_eV": 5.04}, "film": {"formula": "ZnTe", "space_group": "F-43m", "lattice_lengths_A": [6.085, 6.085, 6.085], "face": "(111)B", "cells_in_the_ending": 4, "outer_planes_before_relaxing": "Zn, Te₄ at 2.6 Å", "on_the_relaxed_bare_face": "each element's outermost atom lies at a depth of 0.0 Å for Te and 0.7 Å for Zn", "note": "The lattice lengths are the unstrained crystal's, and the bare levels the strained film's.", "hse06_gap_eV": 2.03, "r2scan_rvv10_gap_without_spin_orbit_coupling_eV": 1.83, "spin_orbit_coupling_included": true, "bare_ionisation_energy_eV": 5.73, "bare_electron_affinity_eV": 3.69}, "fit": "4 cells of ZnTe(111)B on 4 of Bi₂GeTe₄(0001), with [1-10] along [1-210], in 65.0 Å² and 112 atoms; the film is strained by +0.7% and +0.7% in the plane and −0.3% along its normal", "values": {"valence_offset_eV": null, "conduction_offset_eV": null, "work_of_separation_J_per_m2": 0.34, "shortest_distance_across_A": 2.71, "interface_dipole_eV": null, "alignment": null}, "standard_errors": {}, "definitions": {"valence_offset_eV": "The film's valence edge less the substrate's.", "conduction_offset_eV": "The film's conduction edge less the substrate's.", "work_of_separation_J_per_m2": "The energy to part the interface into two relaxed slabs, with the film still strained.", "shortest_distance_across_A": "The shortest distance between an atom of the substrate and one of the film.", "interface_dipole_eV": "How far joining raises the film's levels against the substrate's, from where a common vacuum level puts them."}, "search": ["the learned potential PET-MAD, with D3's dispersion, relaxed 32 placings of 2 pairs of endings, and has a work of separation of 0.44 J/m² for this one", "Bi₂GeTe₄ ends, before relaxing and in one cell of its face, in Te, Bi at 1.7 Å", "ZnTe(111)B is made neutral by a partly filled outer plane, and ends, before relaxing and in 4 cells of its face, in Zn, Te₄ at 2.6 Å"], "other_endings": null, "bonding": "shortest distance across 2.71 Å (Zn–Te, the film's atom first); contacts within 1.17 times their covalent radii and 0.7 Å of both atoms' shortest: Zn–Te 4.6 per nm² at 2.71–2.73 Å", "structure": {"cell_A": [[8.665, 0.0, 0.0], [-4.333, 7.504, 0.0], [0.0, 0.0, 64.0]], "symbols": "Te Bi Te Ge Te Bi Te Te Bi Te Ge Te Bi Te Te Bi Te Ge Te Bi Te Te Bi Te Ge Te Bi Te Te Bi Te Ge Te Bi Te Te Bi Te Ge Te Bi Te Te Bi Te Ge Te Bi Te Te Bi Te Ge Te Bi Te Zn Zn Zn Te Te Te Te Zn Zn Zn Zn Te Te Te Te Zn Zn Zn Zn Te Te Te Te Zn Zn Zn Zn Te Te Te Te Zn Zn Zn Zn Te Te Te Te Zn Zn Zn Zn Te Te Te Te Zn Zn Zn Zn Te Te Te Te Zn", "substrate_atoms": 56, "positions_from_the_learned_potential_A": [[2.17, 1.25, 7.32], [-2.16, 3.75, 9.07], [0.0, 2.5, 11.17], [2.17, 1.25, 12.81], [-2.17, 3.75, 14.46], [0.0, 2.5, 16.55], [2.17, 1.25, 18.3], [2.17, 3.75, 21.42], [-0.0, 2.5, 23.16], [2.17, 1.25, 25.26], [0.0, 0.0, 26.9], [-0.0, 2.51, 28.53], [2.18, 1.23, 30.71], [0.0, 0.0, 32.46], [0.0, 5.0, 7.32], [0.01, 0.0, 9.07], [-2.16, 6.26, 11.17], [-0.0, 5.0, 12.81], [-4.33, 7.5, 14.46], [-2.17, 6.25, 16.55], [0.0, 5.0, 18.3], [-0.0, 7.5, 21.42], [-2.17, 6.25, 23.16], [-0.0, 5.0, 25.26], [-2.17, 3.75, 26.9], [-2.2, 6.24, 28.58], [-0.0, 5.02, 30.69], [6.49, 3.76, 32.44], [6.5, 1.25, 7.32], [2.17, 3.75, 9.07], [4.33, 2.5, 11.17], [6.5, 1.25, 12.81], [2.17, 3.75, 14.46], [4.33, 2.5, 16.55], [6.5, 1.25, 18.3], [6.5, 3.75, 21.42], [4.33, 2.5, 23.16], [6.5, 1.25, 25.26], [4.33, -0.0, 26.9], [4.33, 2.53, 28.58], [6.48, 1.23, 30.71], [-0.0, 7.5, 32.46], [4.34, 5.0, 7.32], [4.34, 0.0, 9.07], [2.17, 6.26, 11.17], [4.33, 5.0, 12.81], [-0.0, 7.5, 14.46], [2.17, 6.25, 16.55], [4.33, 5.0, 18.3], [4.33, 7.5, 21.42], [2.17, 6.25, 23.16], [4.33, 5.0, 25.26], [2.17, 3.75, 26.9], [2.19, 6.24, 28.58], [4.33, 4.99, 30.42], [2.17, 3.76, 32.44], [2.02, 1.23, 56.68], [6.67, 1.22, 56.68], [4.34, 5.25, 56.68], [1.98, 6.21, 56.65], [-1.96, 6.21, 56.65], [0.01, 2.79, 56.64], [4.34, 2.57, 56.59], [-2.15, 6.31, 53.99], [2.17, 6.32, 54.0], [4.35, 2.57, 53.91], [0.01, 2.57, 53.99], [2.17, 3.82, 53.08], [-2.15, 3.82, 53.08], [0.01, 0.06, 53.1], [4.34, 0.06, 53.08], [-2.16, 3.81, 50.45], [2.18, 3.81, 50.45], [4.34, 0.06, 50.45], [0.01, 0.06, 50.45], [2.18, 1.31, 49.59], [6.51, 1.31, 49.59], [4.34, 5.06, 49.59], [0.01, 5.06, 49.59], [6.51, 1.31, 46.95], [2.18, 1.31, 46.95], [0.01, 5.06, 46.95], [4.34, 5.06, 46.95], [-2.16, 6.32, 46.09], [2.18, 6.32, 46.09], [4.34, 2.56, 46.09], [0.01, 2.56, 46.09], [2.18, 6.32, 43.45], [-2.16, 6.32, 43.45], [0.01, 2.56, 43.45], [4.34, 2.56, 43.45], [-2.16, 3.81, 42.59], [2.18, 3.81, 42.59], [4.34, 0.06, 42.59], [0.01, 0.06, 42.59], [2.18, 3.81, 39.95], [-2.16, 3.81, 39.95], [0.01, 0.06, 39.95], [4.34, 0.06, 39.95], [6.5, 1.3, 39.11], [2.19, 1.3, 39.11], [0.01, 5.08, 39.11], [4.34, 5.06, 39.07], [2.31, 1.23, 36.45], [6.36, 1.23, 36.46], [4.33, 5.06, 36.39], [0.0, 5.23, 36.44], [2.18, 6.31, 35.45], [-2.18, 6.31, 35.44], [0.0, 2.56, 35.97], [4.33, 2.57, 35.46], [-0.0, 2.5, 33.48]], "relaxed_positions_A": [[2.17, 1.25, 7.32], [-2.16, 3.75, 9.07], [0.0, 2.5, 11.17], [2.17, 1.25, 12.81], [-2.17, 3.75, 14.46], [0.0, 2.5, 16.55], [2.17, 1.25, 18.3], [2.17, 3.75, 21.42], [0.0, 2.5, 23.16], [2.17, 1.25, 25.26], [0.0, 0.0, 26.9], [0.0, 2.5, 28.53], [2.18, 1.25, 30.73], [0.01, -0.02, 32.46], [0.0, 5.0, 7.32], [0.01, 0.0, 9.07], [-2.16, 6.26, 11.17], [0.0, 5.0, 12.81], [-4.33, 7.5, 14.46], [-2.17, 6.25, 16.55], [0.0, 5.0, 18.3], [0.0, 7.5, 21.42], [-2.17, 6.25, 23.16], [0.0, 5.0, 25.26], [-2.17, 3.75, 26.9], [-2.17, 6.26, 28.57], [-0.01, 5.03, 30.74], [6.47, 3.78, 32.46], [6.5, 1.25, 7.32], [2.17, 3.75, 9.07], [4.33, 2.5, 11.17], [6.5, 1.25, 12.81], [2.17, 3.75, 14.46], [4.33, 2.5, 16.55], [6.5, 1.25, 18.3], [6.5, 3.75, 21.42], [4.33, 2.5, 23.16], [6.5, 1.25, 25.26], [4.33, 0.0, 26.9], [4.33, 2.51, 28.57], [6.48, 1.25, 30.73], [0.01, 7.51, 32.5], [4.34, 5.0, 7.32], [4.34, 0.0, 9.07], [2.17, 6.26, 11.17], [4.33, 5.0, 12.81], [0.0, 7.5, 14.46], [2.17, 6.25, 16.55], [4.33, 5.0, 18.3], [4.33, 7.5, 21.42], [2.17, 6.25, 23.16], [4.33, 5.0, 25.26], [2.17, 3.75, 26.9], [2.16, 6.26, 28.56], [4.32, 5.01, 30.36], [2.2, 3.77, 32.46], [2.02, 1.22, 56.64], [6.66, 1.21, 56.65], [4.33, 5.24, 56.65], [1.97, 6.19, 56.62], [-1.97, 6.19, 56.62], [0.0, 2.78, 56.61], [4.34, 2.56, 56.56], [-2.15, 6.3, 53.96], [2.17, 6.3, 53.97], [4.34, 2.56, 53.88], [0.01, 2.56, 53.96], [2.17, 3.81, 53.05], [-2.15, 3.81, 53.05], [0.01, 0.05, 53.07], [4.34, 0.05, 53.05], [-2.16, 3.8, 50.42], [2.17, 3.8, 50.42], [4.34, 0.05, 50.42], [0.01, 0.05, 50.42], [2.17, 1.3, 49.56], [6.5, 1.3, 49.56], [4.34, 5.05, 49.56], [0.01, 5.05, 49.56], [6.5, 1.3, 46.92], [2.17, 1.3, 46.92], [0.01, 5.05, 46.92], [4.34, 5.05, 46.92], [-2.16, 6.3, 46.06], [2.17, 6.3, 46.06], [4.34, 2.55, 46.06], [0.01, 2.55, 46.06], [2.17, 6.3, 43.42], [-2.16, 6.3, 43.42], [0.01, 2.55, 43.42], [4.34, 2.55, 43.42], [-2.16, 3.8, 42.56], [2.17, 3.8, 42.56], [4.34, 0.05, 42.56], [0.01, 0.05, 42.56], [2.17, 3.8, 39.92], [-2.16, 3.8, 39.92], [0.01, 0.05, 39.92], [4.34, 0.05, 39.92], [6.49, 1.29, 39.07], [2.19, 1.29, 39.07], [0.01, 5.07, 39.07], [4.34, 5.05, 39.04], [2.31, 1.21, 36.42], [6.35, 1.21, 36.42], [4.33, 5.04, 36.38], [0.0, 5.22, 36.42], [2.18, 6.29, 35.41], [-2.17, 6.29, 35.42], [0.01, 2.54, 35.94], [4.33, 2.55, 35.4], [-0.01, 2.51, 33.44]], "largest_force_eV_per_A": 0.036}, "notes_on_the_results": {"warnings": ["Spin–orbit coupling may close or invert Bi₂GeTe₄'s gap, so its edges may be out by a few tenths of an eV.", "ZnTe's bare levels, and so the dipole, are those of its partly filled plane, and may be far from a real surface's. So may the line-up, where the crystals hardly bond.", "Alone, the slab of ZnTe has rearranged, moving an atom of Zn by 3.9 Å. Its bare levels are that slab's, and the work is measured against it.", "The comparison with measurements had no search of the whole zone, and took every spin–orbit shift from r²SCAN, so it doesn't test how the edges of Bi₂GeTe₄ are found here."], "why_null": "Values of valence_offset_eV, conduction_offset_eV, interface_dipole_eV, alignment and other_endings that aren't known to be sound are left out."}, "run_times": ["structure search with the learned potential PET-MAD and D3 (112 atoms): 273 s on 16 vCPUs (AMD EPYC).", "r²SCAN+rVV10 potentials and edges of a bulk crystal in our DFT code, 2 runs (2 to 7 atoms): 4 to 7 s each on 16 vCPUs (AMD EPYC).", "HSE06 band edges of a bulk crystal in our DFT code, 2 runs (2 to 7 atoms): 14 to 26 s each on 16 vCPUs (AMD EPYC, Intel Xeon).", "r²SCAN+rVV10 relaxation of a slab in our DFT code, 5 runs (56 to 112 atoms): 43 to 173 s each on 16 vCPUs (AMD EPYC).", "r²SCAN+rVV10 single point of a slab in our DFT code, 5 runs (56 to 112 atoms): 70 to 576 s each on 16 vCPUs (AMD EPYC).", "HSE06 band edges of Bi₂GeTe₄, at listed points and over the zone, in our DFT code (7 atoms): 21 s on 16 vCPUs (Intel Xeon).", "HSE06 band edges of Bi₂GeTe₄ over the zone, without and with spin–orbit coupling, each started from r²SCAN, in our DFT code (7 atoms): 93 s on 16 vCPUs (Intel Xeon).", "HSE06 band edges of ZnTe, at listed points and over the zone, in our DFT code (2 atoms): 11 s on 16 vCPUs (Intel Xeon)."]}